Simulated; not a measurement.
{"property": "segregation of a dopant, solute or vacancy to a planar fault", "host": "SiC", "host_structure": "zinc-blende", "fault": "coherent twin boundary on (1 1 1)", "guest": "O on a site of C, neutral", "series": ["Guests on sites of C at the coherent twin boundary on (1 1 1) in zinc-blende SiC"], "definition": "A segregation energy is that of the cell with the guest at a site, less that with it at the reference, 8.5 Å from the fault's middle. A negative one means that the fault binds the guest. The twin is a rotated one, which keeps the crystal's polarity. The record is for this charge alone, which needn't be the stable one.", "method": "r²SCAN, with plane waves and PAW, in a fixed periodic cell of 336 sites, in which the faults lie 18 Å apart and the guest 10.7 Å from its images. The learned potential PET-MAD, which knows no charge, relaxed 24 starts, with the guest or its neighbours pushed off each site. r²SCAN relaxed every atom, from each ideal site, and from six pushes of the guest or a neighbour, shaken and without symmetry. The plane waves faded out smoothly about a cutoff of 540 eV, with Gaussian smearing of 0.01 eV, and energies are taken to zero width. The k-mesh was 2×2×1, shifted off Γ. The DFT code's search for lower electronic states ran on each final structure, and included magnetic ones. HSE06 and PBEsol repeated the main sites as single points on r²SCAN's structures, at 510 and 510 eV. The structures were scaled by 1.000 for PBEsol, which brings the pure host to that functional's own volume. There is no spin–orbit coupling, and no vibration or temperature. Neighbours are listed out to 2.30 Å, or to 1.22 times the nearest one's distance if that is more.", "known_errors": "No segregation energy has been checked against a measurement. Wider or longer cells moved ten guests' energies by 0.003 eV (3%) on average, and at most by 0.019. A search with about three times the starts, and harder shakes, changed one of 32 cases drawn at random by over 0.01 eV: an interstitial H, by 0.08. None of those guests had a lone pair.", "doubts": ["Some of these results are doubtful; see the notes after them."], "lowest_site_near_the_fault": {"height_ang": -4.09}, "sites": [{"height_ang": 0.95, "r2SCAN": {"without_the_guest": {"stacking": "hexagonal", "neighbours_ang": "3 Si at 1.885, 1 Si at 1.893", "bader_charge_e": -2.89}, "neighbours_ang": "3 Si at 1.857", "move_off_the_site_ang": 0.3, "bader_charge_e": -1.72, "gap_on_a_mesh_that_misses_the_band_edges_eV": 0.01}}, {"height_ang": -1.58, "r2SCAN": {"without_the_guest": {"stacking": "cubic", "neighbours_ang": "4 Si at 1.888", "bader_charge_e": -2.89}, "neighbours_ang": "3 Si at 1.877", "move_off_the_site_ang": 0.27, "bader_charge_e": -1.73, "gap_on_a_mesh_that_misses_the_band_edges_eV": 0.13}}, {"height_ang": 3.46, "r2SCAN": {"without_the_guest": {"stacking": "cubic", "neighbours_ang": "4 Si at 1.886", "bader_charge_e": -2.89}, "neighbours_ang": "1 Si at 1.846, 1 Si at 1.879, 1 Si at 1.884", "move_off_the_site_ang": 0.29, "bader_charge_e": -1.72, "gap_on_a_mesh_that_misses_the_band_edges_eV": 0.16}}, {"height_ang": -4.09, "r2SCAN": {"without_the_guest": {"stacking": "cubic", "neighbours_ang": "4 Si at 1.886", "bader_charge_e": -2.89}, "neighbours_ang": "1 Si at 1.881, 2 Si at 1.887", "move_off_the_site_ang": 0.28, "bader_charge_e": -1.72, "gap_on_a_mesh_that_misses_the_band_edges_eV": 0.19}}, {"height_ang": -6.61, "r2SCAN": {"without_the_guest": {"stacking": "cubic", "neighbours_ang": "4 Si at 1.886", "bader_charge_e": -2.89}, "neighbours_ang": "2 Si at 1.877, 1 Si at 1.882", "move_off_the_site_ang": 0.28, "bader_charge_e": -1.72, "gap_on_a_mesh_that_misses_the_band_edges_eV": 0.26}}, {"height_ang": 8.49, "role": "the reference", "stands_at_eV": 0.0, "r2SCAN": {"without_the_guest": {"stacking": "cubic", "neighbours_ang": "4 Si at 1.886", "bader_charge_e": -2.89}, "neighbours_ang": "1 Si at 1.873, 2 Si at 1.882", "move_off_the_site_ang": 0.28, "bader_charge_e": -1.72, "gap_on_a_mesh_that_misses_the_band_edges_eV": 0.26}}], "change_in_the_fault's_energy_for_each_percent_of_those_sites_mJ_per_m2": {"about": "It's an estimate for dilute guests spread at random, with no segregation. One part sums the energies on the 4 atomic planes of C nearest the fault, and is uncertain by about 1.5, from the reference alone. The other is from the fault's own stress, as each per cent changes the lattice by +0.007%, taken as alike along all axes.", "r2SCAN": 21.1, "its_parts": {"from_the_lattice": 0.0}}, "relaxation_volume_at_the_reference_from_the_cell's_pressure_r2SCAN_ang3": 0.4, "clean_fault_r2SCAN": {"energy_mJ_per_m2": -2.4, "expansion_along_the_normal_ang": 0.007, "volume_for_each_site_ang3": 10.34}, "perfect_crystal_r2SCAN": {"space_group": "F-43m (216)", "unstrained_cell_to_which_the_indices_refer": {"a_ang": 4.356, "b_ang": 4.356, "c_ang": 4.356, "alpha": 90.0, "beta": 90.0, "gamma": 90.0}, "bulk_modulus_at_fixed_shape_and_sites_GPa": 227, "unstrained_gap_eV": 1.72}, "structures_r2SCAN": {"about": "The atoms are those nearest the guest, in Å from it, with z along the fault's normal.", "cell_ang": [[9.241, -5.336, 0.0], [0.0, 10.671, 0.0], [0.0, 0.0, 35.227]], "at_a_height_of_0.95_ang": ["O 0.000 0.000 0.000", "Si 1.574 0.909 0.377", "Si 0.000 -1.818 0.377", "Si -1.575 0.909 0.376", "Si -0.001 -0.001 -2.838", "C 1.537 0.888 2.232", "C 0.000 -1.776 2.232", "C -1.538 0.887 2.232", "C 1.515 2.642 -0.291", "C 3.046 -0.008 -0.291", "C -1.530 -2.634 -0.291", "C 1.530 -2.634 -0.291", "C -3.046 -0.009 -0.291", "C -1.516 2.642 -0.291", "C 1.595 0.921 -2.826", "C -0.001 -1.844 -2.826", "C -1.597 0.921 -2.826", "Si 1.548 -0.895 2.865", "Si -0.001 1.788 2.865", "Si -1.549 -0.894 2.865"], "at_the_reference": ["O 0.000 0.000 0.000", "Si 0.000 -0.217 -1.860", "Si 1.589 0.688 0.731", "Si -1.593 0.691 0.732", "Si 0.003 -2.463 0.873", "C 1.541 2.419 0.089", "C -1.540 2.420 0.088", "C 0.001 1.544 -2.423", "C -1.525 -1.130 -2.392", "C 1.526 -1.130 -2.391", "C 1.521 0.613 2.583", "C -1.521 0.613 2.584", "C 3.049 -0.260 0.092", "C -3.049 -0.262 0.091", "C -1.578 -2.950 0.080", "C 1.580 -2.952 0.079", "C 0.000 -2.049 2.658", "Si 0.001 3.304 0.719", "Si -1.544 2.430 -1.798", "Si 1.545 2.430 -1.797"]}, "notes_on_the_results": {"doubts": ["At some sites the cell has almost no gap, so a level is partly filled, and the guest needn't have the cell's charge.", "The lowest form found isn't the same at every site, so a lower one may have been missed at some."]}, "run_times": ["r²SCAN relaxation of the perfect crystal, in the DFT code (2 atoms): 8 s on 8 vCPUs (AMD EPYC).", "r²SCAN relaxation of a fault, with single points of it and of the perfect crystal, in the DFT code (28 atoms): 40 s on 16 vCPUs (AMD EPYC).", "a search of a guest's sites and forms on the learned potential PET-MAD (336 atoms): 313 s on 16 vCPUs (AMD EPYC).", "r²SCAN runs of the wide cell without a guest, in the DFT code, 2 runs (336 atoms): 48 to 84 s each on 16 vCPUs (AMD EPYC, Intel Xeon).", "r²SCAN relaxation and single point of a guest at one site, in the DFT code, 42 runs (336 atoms): 577 to 6,607 s each on 16 vCPUs (AMD EPYC, AMD EPYC 9R45, Intel Xeon).", "HSE06 single points on r²SCAN's structures, in the DFT code (336 atoms): 104 s on one H100.", "PBEsol search for the perfect crystal's volume, in the DFT code (2 atoms): 3 s on 8 vCPUs (AMD EPYC).", "PBEsol single points on r²SCAN's structures, in the DFT code, 4 runs (336 atoms): 304 to 2,876 s each on 16 vCPUs (AMD EPYC, AMD EPYC 9755, Intel Xeon, Intel Xeon 6975P-C)."]}